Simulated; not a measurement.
{"formula": "La3AlSe2", "space_group": "Immm", "property": "plasma frequency and Fermi velocity", "method": {"name": "r²SCAN+rVV10", "program": "The DFT code and BoltzTraP2 26.3.1", "known_error": "In our tests on 28 metals, its plasma frequencies missed the measured ones by 13% in the median and were mostly too high, most of all in the magnets Fe and FeSn, at 1.7 and 2.6 times the measured."}, "notes": ["BoltzTraP2 interpolated the bands from 210 irreducible k-points. The sums over the Fermi surface are at 300 K, without spin–orbit coupling. The plasma frequency is Drude's, unscreened. All electrons are taken to have one mean free path λ, which isn't calculated. Correlations that make electrons heavier are left out."], "structure": {"cell": {"a": 4.255, "b": 6.185, "c": 13.539}, "sites": [["La", "2a", 0, 0, 0], ["La", "4i", 0, 0, 0.3274], ["Al", "2d", 0.5, 0, 0.5], ["Se", "4j", 0.5, 0, 0.1657]], "relaxed_in": "r²SCAN+rVV10", "starting_structure": "a guess, made by putting other elements into a known structure and scaling its cell"}, "values": {"plasma_frequency_eV": 2.33, "rms_fermi_velocity_1e5_m_per_s": 4.25, "resistivity_times_mean_free_path_1e-16_ohm_m2": 40.8, "lowest_plasma_frequency_eV": 2.08, "highest_plasma_frequency_eV": 2.44, "resistivity_times_mean_free_path_along_best_axis_1e-16_ohm_m2": 33.4, "resistivity_times_mean_free_path_along_worst_axis_1e-16_ohm_m2": 53.1}, "ground_state": {"method": "r²SCAN+rVV10", "program": "dft", "energy_above_hull_meV_per_atom": 79, "magnetic_order": "none"}, "notes_on_the_results": {"notes": ["The plasma frequency is 2.44 eV along a, 2.44 along b and 2.08 along c, with a root mean square of 2.33. On their own k-mesh, these sums have 0.34 states per eV and atom at the Fermi level.", "The resistivity times λ is 33.4 × 10⁻¹⁶ Ω m² along b, 40.5 along a and 53.1 along c, with a harmonic mean of 40.8."]}, "run_times": {"this_property": ["r²SCAN+rVV10 single point with band energies (6 atoms, 243 k-points, bands at 77 k-points): 21 s on 4 vCPUs (AMD EPYC).", "r²SCAN+rVV10 single point with band energies, 2 runs (6 atoms, 243 k-points): 9 s (bands at 210 k-points) and 11 s (bands at 320 k-points) on 16 vCPUs (AMD EPYC).", "BoltzTraP2, band interpolation and Boltzmann transport, 2 runs (6 atoms, 4 bands): 4 s (77 irreducible k-points) and 4 s (210 irreducible k-points) on 4 vCPUs (AMD EPYC).", "Together these used 7.3 vCPU-minutes."]}}